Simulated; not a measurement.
{"material": "amorphous Sr₄₇Si₃₇Ta₁₆ oxide", "family": "silicate, aluminate and oxynitride glasses", "design": {"Al": 0, "Mg": 0, "Sr": 47, "La": 0, "Y": 0, "Sc": 0, "Ta": 16, "Ti": 0, "nitrogen": 0}, "nominal_atomic_percent": {"Sr": 18.01, "Si": 14.18, "Ta": 6.13, "O": 61.69}, "method": "One small cell of this glass, which a learned potential quenched from the melt. r²SCAN in the DFT code relaxed the atoms without spin, in a cell whose volume the potential had set, and HSE06 was run on the result. A gap lies between a cell's highest filled and lowest empty levels at Γ, so tail and defect states count. The formation energy is from the elements' crystals and O₂ and N₂ molecules, with no correction. The quench is many orders of magnitude faster than any real melt's, and the glass has no hydrogen or pores, so a deposited film may be denser or lighter. This composition may crystallise or unmix when it is really melted.", "check_against_measurements": "None of these values has been checked against measurements.", "atoms_in_the_cell": {"O": 49, "Si": 12, "Sr": 15, "Ta": 4}, "shows_crystalline_order": false, "formation_energy_ev_per_atom": -3.157, "r2scan_gap_ev": 3.337, "hse06_gap_ev": 4.436, "relaxation": {"converged": true, "steps": 9, "energy_change_ev": -0.185, "largest_force_left_ev_per_angstrom": 0.056}, "structure_from_the_learned_potential": {"cubic_cell_side_angstrom": 10.697, "positions_angstrom": {"O": [[2.883, 8.822, 2.246], [6.738, 7.004, 5.813], [5.925, 4.598, 4.923], [8.191, 0.377, 6.943], [6.24, 6.789, 2.411], [4.676, 2.047, 9.946], [5.678, 5.251, 7.503], [3.911, 2.688, 5.288], [10.274, 8.316, 10.672], [5.517, 0.406, 6.359], [6.522, 4.845, 0.545], [0.323, 1.232, 2.354], [1.885, 0.375, 7.618], [9.437, 6.087, 9.235], [8.241, 6.969, 0.78], [10.399, 9.47, 7.017], [7.247, 1.608, 0.136], [4.083, 4.124, 3.073], [2.978, 0.226, 5.063], [9.601, 3.676, 1.212], [2.418, 8.629, 6.214], [9.606, 10.608, 9.252], [6.217, 0.197, 8.801], [9.976, 3.066, 8.602], [5.824, 2.158, 3.816], [1.074, 6.71, 7.361], [9.795, 6.547, 4.164], [4.123, 6.937, 8.722], [9.019, 9.814, 2.554], [6.715, 2.521, 7.516], [1.649, 6.571, 4.642], [3.655, 6.323, 0.668], [8.059, 8.752, 8.074], [3.305, 4.377, 8.407], [1.454, 3.792, 0.519], [3.601, 8.817, 10.277], [2.053, 0.201, 0.243], [0.315, 4.374, 5.445], [8.636, 1.666, 4.004], [5.918, 7.43, 10.542], [0.309, 9.584, 4.387], [0.787, 4.775, 2.927], [5.57, 9.66, 4.057], [3.54, 6.23, 6.347], [0.081, 6.04, 0.851], [3.766, 0.829, 2.62], [0.39, 1.222, 5.242], [8.076, 4.877, 6.618], [5.375, 10.517, 0.568]], "Si": [[9.661, 6.834, 10.624], [6.678, 6.397, 0.928], [6.648, 5.414, 6.157], [0.268, 4.487, 1.371], [5.86, 1.027, 10.248], [4.108, 5.594, 7.765], [2.098, 7.043, 6.185], [0.323, 5.527, 4.355], [6.699, 0.955, 7.369], [4.925, 3.47, 4.29], [4.267, 7.355, 10.325], [9.088, 9.996, 7.865]], "Sr": [[9.348, 6.954, 6.889], [7.547, 2.949, 2.155], [8.013, 9.588, 0.126], [1.911, 2.603, 3.764], [3.753, 2.02, 7.647], [0.49, 8.181, 2.429], [3.924, 3.93, 0.541], [5.678, 8.625, 7.32], [9.32, 2.774, 6.28], [7.593, 8.117, 3.793], [3.959, 6.677, 3.147], [0.859, 4.732, 8.77], [0.006, 1.72, 10.514], [1.325, 9.195, 9.15], [7.811, 3.985, 9.157]], "Ta": [[4.733, 0.546, 4.369], [3.474, 10.219, 1.173], [1.346, 10.348, 5.98], [9.972, 0.429, 3.604]]}}, "structure_relaxed_by_dft": {"cubic_cell_side_angstrom": 10.697, "positions_angstrom": {"O": [[2.906, 8.819, 2.237], [6.754, 7.039, 5.828], [5.918, 4.654, 4.914], [8.221, 0.398, 6.982], [6.192, 6.83, 2.365], [4.714, 2.046, 9.99], [5.638, 5.31, 7.495], [3.89, 2.787, 5.365], [10.254, 8.303, 10.629], [5.577, 0.35, 6.306], [6.52, 4.827, 0.555], [0.373, 1.289, 2.392], [1.907, 0.383, 7.596], [9.357, 6.064, 9.222], [8.227, 6.973, 0.791], [10.416, 9.511, 7.003], [7.296, 1.583, 0.125], [4.072, 4.143, 3.102], [3.022, 0.212, 5.062], [9.593, 3.685, 1.242], [2.371, 8.596, 6.233], [9.649, 10.629, 9.265], [6.224, 0.196, 8.787], [9.996, 3.073, 8.623], [5.805, 2.19, 3.857], [1.011, 6.665, 7.336], [9.757, 6.565, 4.101], [4.023, 6.906, 8.739], [9.094, 9.788, 2.5], [6.664, 2.499, 7.492], [1.607, 6.577, 4.634], [3.632, 6.319, 0.692], [8.115, 8.764, 8.132], [3.294, 4.35, 8.424], [1.437, 3.774, 0.513], [3.612, 8.815, 10.292], [2.063, 0.176, 0.273], [0.264, 4.345, 5.342], [8.678, 1.623, 4.006], [5.896, 7.376, 10.466], [0.354, 9.569, 4.359], [0.81, 4.845, 2.876], [5.612, 9.714, 3.9], [3.466, 6.176, 6.352], [0.066, 6.02, 0.761], [3.808, 0.823, 2.615], [0.392, 1.199, 5.26], [8.05, 4.881, 6.624], [5.411, 10.493, 0.56]], "Si": [[9.618, 6.831, 10.591], [6.664, 6.387, 0.899], [6.633, 5.445, 6.167], [0.262, 4.496, 1.352], [5.894, 1.009, 10.257], [4.058, 5.577, 7.765], [2.048, 7.019, 6.182], [0.287, 5.546, 4.305], [6.705, 0.938, 7.347], [4.901, 3.506, 4.337], [4.238, 7.332, 10.33], [9.125, 10.014, 7.882]], "Sr": [[9.322, 6.96, 6.895], [7.569, 2.925, 2.196], [8.072, 9.608, 0.156], [1.863, 2.694, 3.888], [3.808, 2.021, 7.675], [0.49, 8.165, 2.404], [3.917, 3.914, 0.578], [5.764, 8.562, 7.525], [9.317, 2.753, 6.29], [7.635, 8.082, 3.735], [3.95, 6.685, 3.167], [0.836, 4.756, 8.844], [10.662, 1.734, 10.548], [1.318, 9.252, 9.154], [7.815, 3.944, 9.16]], "Ta": [[4.765, 0.541, 4.328], [3.497, 10.205, 1.173], [1.379, 10.353, 5.948], [10.014, 0.417, 3.578]]}}, "run_times": ["a learned potential's quench at 7 K/ps in LAMMPS, 4 melts to a run, 4 runs (399 to 403 atoms): 3,798 to 4,725 s each on 4 vCPUs (AMD EPYC).", "a learned potential's quench of 6 small cells in LAMMPS (78 atoms): 138 s on 4 vCPUs (Intel Xeon).", "r²SCAN relaxation, 6 runs (78 to 84 atoms): 33 to 142 s each on 16 vCPUs (AMD EPYC, Intel Xeon).", "r²SCAN single point, 6 runs (78 to 84 atoms): 6 to 18 s each on 16 vCPUs (AMD EPYC, Intel Xeon).", "HSE06 single point, 6 runs (78 to 84 atoms): 13 to 56 s each on 16 vCPUs (AMD EPYC, Intel Xeon)."]}